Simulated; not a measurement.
{"material": "P4₂/nmc HfO₂(101) on P-4m2 HgCdTe₂(100) [zincblende (110)]", "family": "junctions of semiconductors and insulators", "design": {"substrate": "HgCdTe2", "film": "HfO2 P4_2/nmc", "fit": 1}, "method": "One abrupt interface between two stoichiometric slabs in vacuum, at 0 K, with the film strained to the substrate. Indices are on the axes of each space group's standard setting. Each crystal was relaxed beforehand in r²SCAN+rVV10 in VASP. The learned potential PET-MAD ranked its faces and endings, and with D3 chose the arrangement, and but for magnetic metals and some other magnets set the film's thinning and inner displacements and each slab's far face, which DFT holds as they are. r²SCAN+rVV10 in our DFT code (PAW, 480 eV, dipole correction) relaxed up to 6 Å on each side of the interface, and the same atoms of each slab alone, for up to three pairs of endings. The values are those of the pair with the highest work of separation less the cost of its two cuts, which is the potential's less what the bare slabs gain in DFT. Band edges are those of the unstrained bulk crystals in HSE06, plus any spin–orbit shift from r²SCAN in VASP, lined up by the atoms' potentials in each slab's middle, and followed to the interface along any field there.", "check_against_measurements": {"summary": "The valence offsets were compared with published measurements on 103 pairs, whatever face was measured, and the conduction offsets on 40, many of them derived from measured gaps. They were 0.91 and 0.93 eV off (root mean square). Half of the valence offsets were within 0.38 eV, but 19 missed by over 1 eV, and the worst by 3.9 eV. Sorted afterwards, those with a face that is said to be made neutral by a partly filled plane, or with a warning of a field, did no better than predicting no change, and those with a gap of over 6 eV were about 1.2 eV off. The work and the dipole are unchecked. About a fifth of the library was added after this comparison: most of its magnets, ordered alloys and semimetals, every crystal of over 24 atoms, and those with Pr, Nd or a noble gas.", "properties": {"valence offset": {"bar": "missed, with a mean error in a change of 0.92 eV, against a bar of 0.35 and 1.76 for predicting no change", "least_change_taken_as_resolved": "0.95 eV"}, "conduction offset": {"bar": "missed, with a mean error in a change of 0.70 eV, against a bar of 0.35 and 1.42 for predicting no change", "least_change_taken_as_resolved": "0.95 eV"}}}, "warnings": ["Spin–orbit coupling may close or invert HgCdTe₂'s gap, which these edges don't allow for, so they may be out by a few tenths of an eV.", "Under this face, HgCdTe₂'s ordered cell has planes with unlike shares of Hg and Cd, where a random alloy's are alike. So its bare levels and the values belong to this ordering and ending, and needn't be the alloy's.", "HgCdTe₂ is a small ordered cell, which stands for a crystal whose mixed atoms are usually disordered. Its gap and band edges may differ from a random one's by a few tenths of an eV.", "Nothing tests how far the two crystals would react in time, or whether this interface could be grown. Other faces, endings or oxygen contents can give very different values."], "substrate": {"formula": "HgCdTe2", "space_group": "P-4m2", "lattice_lengths_A": [4.609, 4.609, 6.555], "face": "(100)", "cells_in_the_ending": 1, "outer_planes_before_relaxing": "CdTe, HgTe at 2.3 Å", "on_the_relaxed_bare_face": "each element's outermost atom lies at a depth of 0.0 Å for Te, 0.8 Å for Cd and 2.4 Å for Hg", "hse06_gap_eV": 0.43, "r2scan_rvv10_gap_without_spin_orbit_coupling_eV": 0.29, "spin_orbit_coupling_included": true, "bare_ionisation_energy_eV": 5.1, "bare_electron_affinity_eV": 4.67}, "film": {"formula": "HfO2", "space_group": "P4_2/nmc", "lattice_lengths_A": [3.564, 3.564, 5.152], "face": "(101)", "cells_in_the_ending": 1, "outer_planes_before_relaxing": "O₂, Hf₂ at 0.9 Å, O₂ at 1.6 Å, O₂ at 3.1 Å", "on_the_relaxed_bare_face": "each element's outermost atom lies at a depth of 0.0 Å for O and 0.7 Å for Hf", "note": "The lattice lengths are the unstrained crystal's, and the bare levels the strained film's.", "hse06_gap_eV": 6.3, "r2scan_rvv10_gap_without_spin_orbit_coupling_eV": 5.16, "spin_orbit_coupling_included": true, "bare_ionisation_energy_eV": 8.55, "bare_electron_affinity_eV": 2.24}, "fit": "4 cells of HfO₂(101) on 3 of HgCdTe₂(100), with [10-1] along [001], in 90.6 Å² and 228 atoms; the film is strained by +4.6% and −3.0% in the plane and −0.5% along its normal", "values": {"valence_offset_eV": -3.68, "conduction_offset_eV": 2.19, "work_of_separation_J_per_m2": 0.47, "shortest_distance_across_A": 2.31, "interface_dipole_eV": -0.24, "alignment": "straddling (type I), with the lower conduction edge in HgCdTe₂ and the higher valence edge in HgCdTe₂"}, "standard_errors": {}, "definitions": {"valence_offset_eV": "The film's valence edge less the substrate's.", "conduction_offset_eV": "The film's conduction edge less the substrate's.", "work_of_separation_J_per_m2": "The energy to part the interface into two relaxed slabs, with the film still strained.", "shortest_distance_across_A": "The shortest distance between an atom of the substrate and one of the film.", "interface_dipole_eV": "How far joining raises the film's levels against the substrate's, from where a common vacuum level puts them."}, "search": ["the learned potential PET-MAD, with D3's dispersion, relaxed 32 placings of 2 pairs of endings, and has a work of separation of 0.49 J/m² for this one", "HgCdTe₂ ends, before relaxing and in one cell of its face, in CdTe, HgTe at 2.3 Å", "HfO₂ ends, before relaxing and in one cell of its face, in O₂, Hf₂ at 0.9 Å, O₂ at 1.6 Å, O₂ at 3.1 Å", "HgCdTe₂'s indices are on its ordered cell's axes, and its (100) is the (110) face of its parent zincblende"], "other_endings": ["in the same DFT with HgCdTe₂ ending in HgTe, CdTe at 2.3 Å, which ranks 0.09 J/m² behind: valence offset −3.04 eV, conduction offset +2.83 eV, dipole +0.30 eV and work of separation 0.38 J/m², with a bare ionisation energy of 5.21 eV for HgCdTe₂ and O–Hg nearest across (its joined cell's furthest atom, of Hg, moved 0.68 Å)"], "bonding": "shortest distance across 2.31 Å (O–Cd, the film's atom first); contacts within 1.17 times their covalent radii and 0.7 Å of both atoms' shortest: O–Cd 2.2 per nm² at 2.31–2.32 Å, Hf–Te 2.2 per nm² at 3.14–3.15 Å", "structure": {"cell_A": [[0.0, 6.555, 0.0], [-13.827, 0.0, 0.0], [0.0, 0.0, 56.0]], "symbols": "Hg Te Cd Te Hg Te Cd Te Hg Te Cd Te Hg Te Cd Te Hg Te Cd Te Hg Te Cd Te Hg Te Cd Te Hg Te Cd Te Hg Te Cd Te Hg Te Cd Te Hg Te Cd Te Hg Te Cd Te Hg Te Cd Te Hg Te Cd Te Hg Te Cd Te O O Hf Hf O O O O Hf Hf O O O O Hf Hf O O O O Hf Hf O O O O Hf Hf O O O O Hf Hf O O O O Hf Hf O O O O Hf Hf O O O O Hf Hf O O O O Hf Hf O O O O Hf Hf O O O O Hf Hf O O O O Hf Hf O O O O Hf Hf O O O O Hf Hf O O O O Hf Hf O O O O Hf Hf O O O O Hf Hf O O O O Hf Hf O O O O Hf Hf O O O O Hf Hf O O O O Hf Hf O O O O Hf Hf O O O O Hf Hf O O O O Hf Hf O O O O Hf Hf O O O O Hf Hf O O O O Hf Hf O O", "substrate_atoms": 60, "positions_from_the_learned_potential_A": [[-9.22, 6.11, 7.65], [-6.92, 4.78, 6.85], [-6.91, 3.36, 9.29], [-9.22, 1.7, 9.4], [-9.22, 0.0, 11.68], [-6.91, 4.91, 11.68], [-6.91, 3.28, 13.98], [-9.22, 1.65, 13.98], [-9.22, 0.0, 16.29], [-6.91, 4.91, 16.29], [-6.91, 3.28, 18.59], [-9.22, 1.65, 18.59], [-9.22, 0.0, 20.89], [-6.91, 4.91, 20.89], [-6.91, 3.28, 23.2], [-9.22, 1.65, 23.2], [-9.12, 0.1, 25.65], [-6.93, 4.89, 25.52], [-6.83, 3.19, 27.73], [-9.29, 1.73, 27.86], [-4.61, 6.11, 7.65], [-2.31, 4.78, 6.85], [-2.3, 3.36, 9.29], [-4.61, 1.7, 9.4], [-4.61, 0.0, 11.68], [-2.3, 4.91, 11.68], [-2.3, 3.28, 13.98], [-4.61, 1.65, 13.98], [-4.61, 0.0, 16.29], [-2.3, 4.91, 16.29], [-2.3, 3.28, 18.59], [-4.61, 1.65, 18.59], [-4.61, 0.0, 20.89], [-2.3, 4.91, 20.89], [-2.3, 3.28, 23.2], [-4.61, 1.65, 23.2], [-4.62, 6.52, 25.48], [-2.3, 4.89, 25.51], [-2.43, 3.19, 27.73], [-4.63, 1.51, 27.75], [-0.0, 6.11, 7.65], [-11.52, 4.78, 6.85], [-11.52, 3.36, 9.29], [-13.82, 1.7, 9.4], [0.0, 0.0, 11.68], [-11.52, 4.91, 11.68], [-11.52, 3.28, 13.98], [0.0, 1.65, 13.98], [0.0, 0.0, 16.29], [-11.52, 4.91, 16.29], [-11.52, 3.28, 18.59], [0.0, 1.65, 18.59], [0.0, 0.0, 20.89], [-11.52, 4.91, 20.89], [-11.52, 3.28, 23.2], [0.0, 1.65, 23.2], [-0.12, 0.1, 25.65], [-11.53, 5.14, 25.32], [-11.54, 3.14, 27.18], [-13.8, 1.73, 27.86], [-13.28, 5.47, 49.15], [-11.56, 1.62, 49.13], [-11.56, 4.43, 48.22], [-13.28, 0.88, 48.4], [-13.28, 3.32, 47.79], [-11.55, 6.22, 47.35], [-13.28, 1.22, 46.31], [-11.56, 4.03, 46.07], [-11.56, 0.02, 45.34], [-13.28, 3.1, 45.51], [-13.28, 5.63, 44.83], [-11.56, 1.9, 44.53], [-13.29, 3.48, 43.42], [-11.56, 6.26, 43.09], [-11.56, 2.19, 42.47], [-13.28, 5.34, 42.56], [-13.28, 1.27, 41.94], [-11.56, 4.05, 41.62], [-13.29, 5.6, 40.5], [-11.56, 1.83, 40.18], [-11.56, 4.31, 39.56], [-13.28, 0.91, 39.65], [-13.28, 3.39, 39.03], [-11.56, 6.18, 38.7], [-13.29, 1.17, 37.59], [-11.56, 3.95, 37.26], [-11.56, 6.43, 36.64], [-13.28, 3.03, 36.73], [-13.28, 5.51, 36.11], [-11.56, 1.74, 35.79], [-13.27, 3.31, 34.68], [-11.56, 6.22, 34.31], [-11.55, 2.1, 33.7], [-13.28, 5.19, 33.87], [-13.29, 1.29, 33.02], [-11.55, 4.01, 32.92], [-13.31, 5.6, 31.86], [-11.55, 2.0, 31.25], [-11.55, 4.38, 30.85], [-13.29, 0.83, 30.87], [-13.27, 3.79, 30.0], [-11.55, 6.31, 30.08], [-2.91, 5.47, 49.15], [-1.18, 1.62, 49.13], [-1.19, 4.43, 48.22], [-2.91, 0.88, 48.4], [-2.91, 3.32, 47.79], [-1.18, 6.22, 47.35], [-2.91, 1.22, 46.31], [-1.19, 4.03, 46.07], [-1.19, 0.02, 45.34], [-2.91, 3.1, 45.51], [-2.91, 5.63, 44.83], [-1.19, 1.9, 44.53], [-2.92, 3.48, 43.42], [-1.19, 6.26, 43.09], [-1.19, 2.19, 42.47], [-2.91, 5.34, 42.56], [-2.91, 1.27, 41.94], [-1.19, 4.05, 41.62], [-2.92, 5.6, 40.5], [-1.19, 1.83, 40.18], [-1.19, 4.31, 39.56], [-2.91, 0.91, 39.65], [-2.91, 3.39, 39.03], [-1.19, 6.18, 38.7], [-2.92, 1.17, 37.59], [-1.19, 3.95, 37.26], [-1.19, 6.43, 36.64], [-2.91, 3.03, 36.73], [-2.91, 5.51, 36.11], [-1.19, 1.74, 35.79], [-2.91, 3.29, 34.67], [-1.18, 6.19, 34.33], [-1.18, 2.08, 33.71], [-2.91, 5.18, 33.89], [-2.92, 1.19, 33.06], [-1.15, 3.98, 32.94], [-2.9, 5.47, 31.88], [-1.24, 2.01, 31.27], [-1.16, 4.34, 30.87], [-2.92, 0.72, 30.96], [-2.89, 3.81, 29.87], [-1.26, 6.28, 30.11], [-6.37, 5.47, 49.15], [-4.64, 1.62, 49.13], [-4.64, 4.43, 48.22], [-6.37, 0.88, 48.4], [-6.37, 3.32, 47.79], [-4.64, 6.22, 47.35], [-6.37, 1.22, 46.31], [-4.64, 4.03, 46.07], [-4.64, 0.02, 45.34], [-6.37, 3.1, 45.51], [-6.37, 5.63, 44.83], [-4.64, 1.9, 44.53], [-6.37, 3.48, 43.42], [-4.64, 6.26, 43.09], [-4.64, 2.19, 42.47], [-6.37, 5.34, 42.56], [-6.37, 1.27, 41.94], [-4.64, 4.05, 41.62], [-6.37, 5.6, 40.5], [-4.64, 1.83, 40.18], [-4.64, 4.31, 39.56], [-6.37, 0.91, 39.65], [-6.37, 3.39, 39.03], [-4.64, 6.18, 38.7], [-6.37, 1.17, 37.59], [-4.64, 3.95, 37.26], [-4.64, 6.43, 36.64], [-6.37, 3.03, 36.73], [-6.37, 5.51, 36.11], [-4.64, 1.74, 35.79], [-6.37, 3.29, 34.67], [-4.64, 6.17, 34.34], [-4.64, 2.08, 33.71], [-6.38, 5.18, 33.89], [-6.36, 1.19, 33.06], [-4.64, 3.96, 32.94], [-6.38, 5.47, 31.88], [-4.64, 2.01, 31.28], [-4.64, 4.26, 30.85], [-6.36, 0.72, 30.96], [-6.39, 3.81, 29.87], [-4.64, 6.23, 30.22], [-9.83, 5.47, 49.15], [-8.1, 1.62, 49.13], [-8.1, 4.43, 48.22], [-9.83, 0.88, 48.4], [-9.83, 3.32, 47.79], [-8.1, 6.22, 47.35], [-9.83, 1.22, 46.31], [-8.1, 4.03, 46.07], [-8.1, 0.02, 45.34], [-9.83, 3.1, 45.51], [-9.83, 5.63, 44.83], [-8.1, 1.9, 44.53], [-9.83, 3.48, 43.42], [-8.1, 6.26, 43.09], [-8.1, 2.19, 42.47], [-9.83, 5.34, 42.56], [-9.83, 1.27, 41.94], [-8.1, 4.05, 41.62], [-9.83, 5.6, 40.5], [-8.1, 1.83, 40.18], [-8.1, 4.31, 39.56], [-9.83, 0.91, 39.65], [-9.83, 3.39, 39.03], [-8.1, 6.18, 38.7], [-9.83, 1.17, 37.59], [-8.1, 3.95, 37.26], [-8.1, 6.43, 36.64], [-9.83, 3.03, 36.73], [-9.83, 5.51, 36.11], [-8.1, 1.74, 35.79], [-9.84, 3.31, 34.68], [-8.11, 6.19, 34.33], [-8.1, 2.08, 33.71], [-9.83, 5.19, 33.87], [-9.82, 1.29, 33.01], [-8.13, 3.98, 32.95], [-9.79, 5.6, 31.86], [-8.04, 2.02, 31.26], [-8.12, 4.33, 30.87], [-9.82, 0.83, 30.87], [-9.84, 3.79, 30.0], [-8.02, 6.28, 30.11]], "relaxed_positions_A": [[-9.22, 6.11, 7.65], [-6.92, 4.78, 6.85], [-6.91, 3.36, 9.29], [-9.22, 1.7, 9.4], [-9.22, 0.0, 11.68], [-6.91, 4.91, 11.68], [-6.91, 3.28, 13.98], [-9.22, 1.65, 13.98], [-9.22, 0.0, 16.29], [-6.91, 4.91, 16.29], [-6.91, 3.28, 18.59], [-9.22, 1.65, 18.59], [-9.22, 0.0, 20.89], [-6.91, 4.91, 20.89], [-6.91, 3.28, 23.2], [-9.22, 1.65, 23.2], [-9.12, 0.08, 25.6], [-6.92, 4.89, 25.53], [-6.83, 3.13, 27.7], [-9.28, 1.68, 27.86], [-4.61, 6.11, 7.65], [-2.31, 4.78, 6.85], [-2.3, 3.36, 9.29], [-4.61, 1.7, 9.4], [-4.61, 0.0, 11.68], [-2.3, 4.91, 11.68], [-2.3, 3.28, 13.98], [-4.61, 1.65, 13.98], [-4.61, 0.0, 16.29], [-2.3, 4.91, 16.29], [-2.3, 3.28, 18.59], [-4.61, 1.65, 18.59], [-4.61, 0.0, 20.89], [-2.3, 4.91, 20.89], [-2.3, 3.28, 23.2], [-4.61, 1.65, 23.2], [-4.62, 6.5, 25.43], [-2.3, 4.9, 25.52], [-2.41, 3.15, 27.7], [-4.61, 1.47, 27.77], [-0.0, 6.11, 7.65], [-11.52, 4.78, 6.85], [-11.52, 3.36, 9.29], [-13.82, 1.7, 9.4], [0.0, 0.0, 11.68], [-11.52, 4.91, 11.68], [-11.52, 3.28, 13.98], [0.0, 1.65, 13.98], [0.0, 0.0, 16.29], [-11.52, 4.91, 16.29], [-11.52, 3.28, 18.59], [0.0, 1.65, 18.59], [0.0, 0.0, 20.89], [-11.52, 4.91, 20.89], [-11.52, 3.28, 23.2], [0.0, 1.65, 23.2], [-0.11, 0.09, 25.61], [-11.53, 5.12, 25.35], [-11.53, 3.1, 27.17], [-13.79, 1.7, 27.87], [-13.28, 5.48, 49.13], [-11.55, 1.63, 49.12], [-11.55, 4.44, 48.2], [-13.28, 0.88, 48.39], [-13.28, 3.32, 47.78], [-11.55, 6.22, 47.34], [-13.28, 1.23, 46.3], [-11.55, 4.04, 46.05], [-11.55, 0.02, 45.32], [-13.28, 3.1, 45.5], [-13.28, 5.63, 44.82], [-11.55, 1.91, 44.52], [-13.28, 3.48, 43.41], [-11.55, 6.27, 43.08], [-11.55, 2.19, 42.46], [-13.28, 5.35, 42.55], [-13.28, 1.27, 41.93], [-11.55, 4.06, 41.61], [-13.28, 5.6, 40.49], [-11.55, 1.83, 40.17], [-11.55, 4.31, 39.55], [-13.28, 0.91, 39.63], [-13.28, 3.39, 39.01], [-11.55, 6.18, 38.69], [-13.28, 1.17, 37.57], [-11.55, 3.96, 37.25], [-11.55, 6.44, 36.63], [-13.28, 3.04, 36.72], [-13.28, 5.51, 36.1], [-11.55, 1.75, 35.77], [-13.27, 3.32, 34.68], [-11.55, 6.21, 34.33], [-11.55, 2.11, 33.68], [-13.28, 5.21, 33.85], [-13.29, 1.27, 33.04], [-11.55, 4.03, 32.92], [-13.31, 5.61, 31.84], [-11.55, 2.01, 31.29], [-11.55, 4.4, 30.85], [-13.28, 0.85, 30.85], [-13.26, 3.78, 30.03], [-11.55, 6.33, 30.08], [-2.91, 5.48, 49.13], [-1.18, 1.63, 49.12], [-1.18, 4.44, 48.2], [-2.91, 0.88, 48.39], [-2.91, 3.32, 47.78], [-1.18, 6.22, 47.34], [-2.91, 1.23, 46.3], [-1.18, 4.04, 46.05], [-1.18, 0.02, 45.32], [-2.91, 3.1, 45.5], [-2.91, 5.63, 44.82], [-1.18, 1.91, 44.52], [-2.91, 3.48, 43.41], [-1.18, 6.27, 43.08], [-1.18, 2.19, 42.46], [-2.91, 5.35, 42.55], [-2.91, 1.27, 41.93], [-1.18, 4.06, 41.61], [-2.91, 5.6, 40.49], [-1.18, 1.83, 40.17], [-1.18, 4.31, 39.55], [-2.91, 0.91, 39.63], [-2.91, 3.39, 39.01], [-1.18, 6.18, 38.69], [-2.91, 1.17, 37.57], [-1.18, 3.96, 37.25], [-1.18, 6.44, 36.63], [-2.91, 3.04, 36.72], [-2.91, 5.51, 36.1], [-1.18, 1.75, 35.77], [-2.91, 3.3, 34.66], [-1.18, 6.19, 34.34], [-1.18, 2.09, 33.68], [-2.91, 5.19, 33.87], [-2.92, 1.19, 33.07], [-1.15, 3.99, 32.94], [-2.89, 5.48, 31.87], [-1.23, 2.01, 31.3], [-1.16, 4.35, 30.86], [-2.92, 0.72, 30.94], [-2.88, 3.8, 29.87], [-1.26, 6.29, 30.1], [-6.37, 5.48, 49.13], [-4.64, 1.63, 49.12], [-4.64, 4.44, 48.2], [-6.37, 0.88, 48.39], [-6.37, 3.32, 47.78], [-4.64, 6.22, 47.34], [-6.37, 1.23, 46.3], [-4.64, 4.04, 46.05], [-4.64, 0.02, 45.32], [-6.37, 3.1, 45.5], [-6.37, 5.63, 44.82], [-4.64, 1.91, 44.52], [-6.37, 3.48, 43.41], [-4.64, 6.27, 43.08], [-4.64, 2.19, 42.46], [-6.37, 5.35, 42.55], [-6.37, 1.27, 41.93], [-4.64, 4.06, 41.61], [-6.37, 5.6, 40.49], [-4.64, 1.83, 40.17], [-4.64, 4.31, 39.55], [-6.37, 0.91, 39.63], [-6.37, 3.39, 39.01], [-4.64, 6.18, 38.69], [-6.37, 1.17, 37.57], [-4.64, 3.96, 37.25], [-4.64, 6.44, 36.63], [-6.37, 3.04, 36.72], [-6.37, 5.51, 36.1], [-4.64, 1.75, 35.77], [-6.37, 3.3, 34.66], [-4.64, 6.16, 34.35], [-4.64, 2.09, 33.69], [-6.37, 5.19, 33.87], [-6.36, 1.18, 33.07], [-4.64, 3.98, 32.92], [-6.39, 5.48, 31.87], [-4.64, 2.01, 31.29], [-4.64, 4.25, 30.83], [-6.36, 0.72, 30.95], [-6.39, 3.79, 29.88], [-4.64, 6.22, 30.23], [-9.82, 5.48, 49.13], [-8.1, 1.63, 49.12], [-8.1, 4.44, 48.2], [-9.82, 0.88, 48.39], [-9.82, 3.32, 47.78], [-8.1, 6.22, 47.34], [-9.82, 1.23, 46.3], [-8.1, 4.04, 46.05], [-8.1, 0.02, 45.32], [-9.82, 3.1, 45.5], [-9.82, 5.63, 44.82], [-8.1, 1.91, 44.52], [-9.83, 3.48, 43.41], [-8.1, 6.27, 43.08], [-8.1, 2.19, 42.46], [-9.82, 5.35, 42.55], [-9.82, 1.27, 41.93], [-8.1, 4.06, 41.61], [-9.83, 5.6, 40.49], [-8.1, 1.83, 40.17], [-8.1, 4.31, 39.55], [-9.82, 0.91, 39.63], [-9.82, 3.39, 39.01], [-8.1, 6.18, 38.69], [-9.83, 1.17, 37.57], [-8.1, 3.96, 37.25], [-8.1, 6.44, 36.63], [-9.82, 3.04, 36.72], [-9.82, 5.51, 36.1], [-8.1, 1.75, 35.77], [-9.84, 3.32, 34.68], [-8.1, 6.19, 34.34], [-8.1, 2.09, 33.68], [-9.83, 5.21, 33.85], [-9.82, 1.27, 33.04], [-8.14, 3.99, 32.94], [-9.79, 5.61, 31.84], [-8.05, 2.01, 31.3], [-8.12, 4.34, 30.86], [-9.82, 0.84, 30.85], [-9.84, 3.78, 30.02], [-8.02, 6.29, 30.1]], "largest_force_eV_per_A": 0.038}, "run_times": ["structure search with the learned potential PET-MAD and D3 (228 atoms): 676 s on 16 vCPUs (AMD EPYC).", "r²SCAN+rVV10 potentials and edges of a bulk crystal in our DFT code, 2 runs (4 to 6 atoms): 4 s each on 16 vCPUs (AMD EPYC).", "HSE06 band edges of a bulk crystal in our DFT code, 2 runs (4 to 6 atoms): 7 to 8 s each on 16 vCPUs (AMD EPYC).", "r²SCAN+rVV10 relaxation of a slab in our DFT code, 7 runs (60 to 228 atoms): 95 to 4,122 s each on 16 vCPUs (AMD EPYC, Intel Xeon).", "r²SCAN+rVV10 single point of a slab in our DFT code, 5 runs (60 to 228 atoms): 48 to 1,115 s each on 16 vCPUs (AMD EPYC, Intel Xeon)."]}